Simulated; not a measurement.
{"property": "wetting of a surface by a metal: the energies of its first pseudomorphic layers", "metal": "Ir", "substrate": "Pt(110)", "series": ["Whole layers on Pt(110), by the metal", "Whole layers of Ir, by the substrate"], "slab": "The slab was cut from the bulk crystal, and its lowest 3 atoms are held. Its cell has 11 atoms.", "method": "Plane-wave PAW DFT, with a dipole correction, a 17×12 k-mesh shifted off Γ and 0.15 eV of Gaussian smearing, from which the energies are extrapolated to none. r²SCAN+rVV10 (cutoff 570 eV) chose the structures. PBEsol (420 eV), rev-vdW-DF2 (420 eV) and RPBE (420 eV) relaxed those again wherever they give a value, with no wider search. Each of these has its own lattice constant. In the DFT code each final energy had a search for lower electronic states with collinear spins, which doesn't try every magnetic order. There is no spin–orbit, zero-point or thermal term, and no vibrations were calculated. The free atom is in each method's lowest state, which needn't be the real atom's.", "search": "Each layer has one atom in the face's smallest cell. It was relaxed from each deep hollow of the best stack so far. The stacks of two and three were also built whole on the clean slab, with each layer in either of its two deepest places, and relaxed. Each method then relaxed the best again from a shifted start with no symmetry, while the other places may be saddles. The buried layer began as the first, with its atom and the substrate's top one swapped. The face's smallest cell allows nothing with a longer period, such as a slightly denser or looser layer, a dislocation, a ripple, or an alloy or antiferromagnetic order within a layer, any of which could lie lower. The clean face is unreconstructed too, which favours wetting where the real one reconstructs.", "definitions": "A layer's energy is the best stack's with it less the best without it, for each atom, over the unstrained bulk metal. If the first is negative, a whole layer is lower than large islands on this bare surface, so the metal wets it in equilibrium. If it's positive, this pseudomorphic layer alone doesn't wet.", "known_errors": "This method missed our own mark against measurements. In r²SCAN+rVV10 the first layer's sign gave the observed growth in 29 of 35 pairs, and wrongly said 'wets' in 1 and 'does not wet' in 5, while guessing that metals alone are wetted gets 29. Most of the latter misses are cobalt's. Real growth needn't be in equilibrium, and no nitride or carbide was among those pairs. On twelve of their own faces, metals' layers, which should be zero, were within 0.04 eV of it (about 1% of their cohesive energies). The smallest cell can hold a layer that isn't stable. ", "doubts": ["Some of these results are doubtful; see the notes after them."], "layers'_energies_over_the_bulk_metal_eV": {"layer 1": {"r²SCAN+rVV10": 0.73, "PBEsol": 0.72, "rev-vdW-DF2": 0.69, "RPBE": 0.68}, "layer 2": {"r²SCAN+rVV10": 0.03, "PBEsol": 0.02, "rev-vdW-DF2": 0.03, "RPBE": 0.05}, "layer 3": {"r²SCAN+rVV10": 0.14, "PBEsol": 0.11, "rev-vdW-DF2": 0.12, "RPBE": 0.14}}, "agreement_on_the_sign": {"layer 1": "all 4 methods agree", "layer 2": "too close to tell, as a value is within 0.04 eV of zero", "layer 3": "all 4 methods agree"}, "first_layer's_change_of_the_surface_energy_J_per_m2": {"r²SCAN+rVV10": 1.07, "PBEsol": 1.06, "rev-vdW-DF2": 1.0, "RPBE": 0.97}, "first_layer's_binding_against_free_atoms_eV": {"r²SCAN+rVV10": 6.85, "PBEsol": 7.66, "rev-vdW-DF2": 7.02, "RPBE": 5.85}, "first_layer_buried_under_the_substrate's_top_layer_over_lying_on_it_eV": {"r²SCAN+rVV10": -0.4, "PBEsol": -0.44, "rev-vdW-DF2": -0.4, "RPBE": -0.38}, "free_atom's_unpaired_electrons": {"r²SCAN+rVV10": 3.0, "PBEsol": 3.0, "rev-vdW-DF2": 3.0, "RPBE": 3.0}, "bulk_metal_cohesive_energy_eV": {"r²SCAN+rVV10": 7.58, "PBEsol": 8.38, "rev-vdW-DF2": 7.71, "RPBE": 6.53}, "in_r²SCAN+rVV10": {"surface_cell_ang": [[2.776, 0.0], [0.0, 3.926]], "bulk_metal": "fcc, with a = 3.834 Å", "principal_strains_of_the_layers_percent": {"against its own fcc (110)": [2.4, 2.4]}, "clean_slab": {"work_function_eV": 5.38}, "with 1 layer": {"neighbours_beneath_from_the_first_layer_up": ["4 Pt at 2.59 Å and 1 Pt at 2.61 Å, and straight above Pt at a depth of 2.61 Å"], "bader_charges_from_the_first_layer_up_e": [0.09], "Hirshfeld_moments_from_the_first_layer_up_muB": [-0.58], "top_layer's_d_band_centre_within_-10_to_8_eV_of_the_Fermi_level_eV": -2.13, "work_function_eV": 5.03, "atoms_ang": ["Pt 0.000 0.000 2.000", "Pt 1.388 1.963 3.388", "Pt 0.000 0.000 4.776", "Pt 1.388 1.963 6.177", "Pt 0.001 0.000 7.551", "Pt 1.390 1.963 8.957", "Pt 0.002 0.000 10.322", "Pt 1.391 1.963 11.729", "Pt 0.003 0.000 13.114", "Pt 1.392 1.963 14.458", "Pt 0.005 0.000 16.087", "Ir 1.393 1.963 17.064"]}, "with 2 layers": {"neighbours_beneath_from_the_first_layer_up": ["2 Pt at 2.88 Å, 2 Pt at 2.89 Å and 1 Pt at 2.93 Å, and straight above Pt at a depth of 2.93 Å", "1 Pt at 2.59 Å and 4 Ir at 2.60 Å, and straight above Pt at a depth of 2.59 Å"], "bader_charges_from_the_first_layer_up_e": [0.06, 0.01], "Hirshfeld_moments_from_the_first_layer_up_muB": [0.13, 0.36], "top_layer's_d_band_centre_within_-10_to_8_eV_of_the_Fermi_level_eV": -2.28, "work_function_eV": 5.13, "atoms_ang": ["Pt 0.000 0.000 2.000", "Pt 1.388 1.963 3.388", "Pt 0.000 0.000 4.776", "Pt 1.388 1.963 6.181", "Pt 0.000 0.000 7.555", "Pt 1.388 1.963 8.954", "Pt 0.000 0.000 10.339", "Pt 1.388 1.963 11.722", "Pt 0.000 0.000 13.115", "Pt 1.389 1.963 14.507", "Pt 0.001 0.000 15.845", "Ir 1.389 1.963 17.440", "Ir 2.777 3.926 18.432"]}, "with 3 layers": {"neighbours_beneath_from_the_first_layer_up": ["1 Pt at 2.72 Å and 4 Pt at 2.75 Å, and straight above Pt at a depth of 2.72 Å", "1 Pt at 2.75 Å and 4 Ir at 2.79 Å, and straight above Pt at a depth of 2.75 Å", "1 Ir at 2.54 Å and 4 Ir at 2.66 Å, and straight above Ir at a depth of 2.54 Å"], "bader_charges_from_the_first_layer_up_e": [0.1, 0.05, -0.04], "Hirshfeld_moments_from_the_first_layer_up_muB": [0.0, -0.11, -0.22], "top_layer's_d_band_centre_within_-10_to_8_eV_of_the_Fermi_level_eV": -2.15, "work_function_eV": 4.88, "atoms_ang": ["Pt 0.000 0.000 2.000", "Pt 1.388 1.963 3.388", "Pt 0.000 0.000 4.776", "Pt 1.388 1.963 6.178", "Pt 0.000 0.000 7.559", "Pt 1.388 1.963 8.953", "Pt -0.001 0.000 10.341", "Pt 1.387 1.963 11.736", "Pt -0.001 0.000 13.118", "Pt 1.387 1.963 14.529", "Pt 0.001 0.001 15.907", "Ir 1.390 1.964 17.246", "Ir 2.778 3.927 18.655", "Ir 4.166 5.890 19.786"]}, "with the buried layer": {"top_atoms_ang": ["Pt 0.008 -0.001 13.103", "Pt 1.396 1.962 14.448", "Ir 0.008 -0.001 15.910", "Pt 1.396 1.962 17.090"]}}, "notes_on_the_results": {"doubts": ["The program questioned the state or energy of the stack of 1 in r²SCAN+rVV10 (unconfirmed_state), the stack of 2 in r²SCAN+rVV10 (unconfirmed_state), the stack of 3 in r²SCAN+rVV10 (unconfirmed_state) and the buried layer in r²SCAN+rVV10 (unconfirmed_nonmagnetic_state).", "The clean slab is magnetic in r²SCAN+rVV10, which may be an artefact, and the energies there include whatever of that magnetism the metal quenches."]}, "run_times": ["r²SCAN+rVV10 relaxation of a bulk metal in the DFT code, 2 runs (1 atoms): 10 to 12 s each on 8 vCPUs (AMD EPYC).", "r²SCAN+rVV10 relaxation of a clean slab (11 atoms): 303 s on 16 vCPUs (AMD EPYC).", "r²SCAN+rVV10 relaxation of whole layers, with the search for lower states, in the DFT code, 16 runs (12 to 14 atoms): 766 to 5,231 s each on 8 vCPUs (AMD EPYC, AMD EPYC 9755, Intel Xeon).", "r²SCAN+rVV10 relaxation of whole layers from a shifted start, with no symmetry, in the DFT code, 4 runs (12 to 14 atoms): 113 to 447 s each on 8 vCPUs (AMD EPYC).", "PBEsol relaxation of a bulk metal in the DFT code, 2 runs (1 atoms): 7 to 8 s each on 8 vCPUs (AMD EPYC).", "PBEsol relaxation of a clean slab (11 atoms): 15 s on 16 vCPUs (AMD EPYC).", "PBEsol relaxation of whole layers, with the search for lower states, in the DFT code, 4 runs (12 to 14 atoms): 117 to 322 s each on 8 vCPUs (AMD EPYC, Intel Xeon).", "PBEsol relaxation of whole layers from a shifted start, with no symmetry, in the DFT code, 4 runs (12 to 14 atoms): 53 to 90 s each on 8 vCPUs (AMD EPYC).", "rev-vdW-DF2 relaxation of a bulk metal in the DFT code, 2 runs (1 atoms): 7 to 9 s each on 8 vCPUs (AMD EPYC).", "rev-vdW-DF2 relaxation of a clean slab (11 atoms): 21 s on 16 vCPUs (AMD EPYC).", "rev-vdW-DF2 relaxation of whole layers, with the search for lower states, in the DFT code, 4 runs (12 to 14 atoms): 139 to 219 s each on 8 vCPUs (AMD EPYC).", "rev-vdW-DF2 relaxation of whole layers from a shifted start, with no symmetry, in the DFT code, 4 runs (12 to 14 atoms): 58 to 151 s each on 8 vCPUs (AMD EPYC, Intel Xeon).", "RPBE relaxation of a bulk metal in the DFT code, 2 runs (1 atoms): 8 to 9 s each on 8 vCPUs (AMD EPYC).", "RPBE relaxation of a clean slab (11 atoms): 15 s on 16 vCPUs (AMD EPYC).", "RPBE relaxation of whole layers, with the search for lower states, in the DFT code, 4 runs (12 to 14 atoms): 135 to 288 s each on 8 vCPUs (AMD EPYC).", "RPBE relaxation of whole layers from a shifted start, with no symmetry, in the DFT code, 4 runs (12 to 14 atoms): 58 to 101 s each on 8 vCPUs (AMD EPYC).", "r²SCAN+rVV10 single point of a clean slab, with the search for lower states, in the DFT code (11 atoms): 325 s on 16 vCPUs (AMD EPYC).", "r²SCAN+rVV10 states of a free atom in the DFT code (1 atoms): 242 s on 8 vCPUs (AMD EPYC).", "PBEsol single point of a clean slab, with the search for lower states, in the DFT code (11 atoms): 51 s on 16 vCPUs (AMD EPYC).", "PBEsol states of a free atom in the DFT code (1 atoms): 30 s on 8 vCPUs (AMD EPYC).", "rev-vdW-DF2 single point of a clean slab, with the search for lower states, in the DFT code (11 atoms): 60 s on 16 vCPUs (AMD EPYC).", "rev-vdW-DF2 states of a free atom in the DFT code (1 atoms): 164 s on 8 vCPUs (AMD EPYC).", "RPBE single point of a clean slab, with the search for lower states, in the DFT code (11 atoms): 60 s on 16 vCPUs (AMD EPYC).", "RPBE states of a free atom in the DFT code (1 atoms): 49 s on 8 vCPUs (AMD EPYC)."]}